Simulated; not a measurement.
{"material": "Fm-3m Pt(100) on C2/m Al₂O₃(100)", "family": "metals on semiconductors and insulators", "design": {"substrate": "Al2O3 C2/m", "film": "Pt", "fit": 1}, "method": "One abrupt interface between two stoichiometric slabs in vacuum, at 0 K, with the film strained to the substrate. Indices are on the axes of each space group's standard setting. Each crystal was relaxed beforehand in r²SCAN+rVV10 in VASP. The learned potential PET-MAD ranked its faces and endings, and with D3 chose the arrangement, and but for magnetic metals and some other magnets set the film's thinning and inner displacements and each slab's far face, which DFT holds as they are. r²SCAN+rVV10 in our DFT code (PAW, 480 eV, dipole correction) relaxed up to 6 Å on each side of the interface, and the same atoms of each slab alone, for up to three pairs of endings. The values are those of the pair with the highest work of separation less the cost of its two cuts, which is the potential's less what the bare slabs gain in DFT. Band edges are those of the unstrained bulk crystals in HSE06, plus any spin–orbit shift from r²SCAN in VASP, lined up by the atoms' potentials in each slab's middle, and followed to the interface along any field there.", "check_against_measurements": {"summary": "The barriers were compared with published measurements on 249 pairs, whatever face was measured and with a pair's two barriers related by its measured gap, and were 0.45 eV off for electrons and 0.53 for holes (root mean square), with the largest misses on wide gaps. Their differences between two substrates under one metal beat predicting none, though for electrons only narrowly without the gaps of over 5 eV, but those between two metals on one substrate didn't: they were 0.44 eV off against 0.38, though 70% of those measured at 0.2 eV or more had the right sign. The works were compared with those of 62 pairs, mostly from liquid drops on ceramics or glass and then raised by 28% (the median by which the solid metals' calculated surface energies exceed their liquids' measured surface tensions), and were 0.76 J/m² too high on average, most of all on nitrides, SiC and diamond, and their differences were worse than predicting none (1.04 against 0.54 J/m²). The dipole is unchecked. Where two metals' barriers were calculated to differ by 0.65 eV or more, the measured difference was typically a third of that, so a ranking of metals is the calculation's, and may not hold in real contacts. The 25 electron barriers that were calculated at 0.6 eV or less, with 1.5 eV or more for holes, were 0.5 eV too low on average. About a fifth of the library was added after this comparison: most of its magnets, ordered alloys and semimetals, every crystal of over 24 atoms, and those with Pr, Nd or a noble gas. Eleven electron barriers with those metals, seven of them Cr's, were then 0.77 eV off, or 0.43 without Cr on BN, which was 2.2 eV too low. Three more were stopped unfinished.", "properties": {"electron barrier": {"bar": "missed, with an error in a change of substrate of 0.63 eV, against a bar of 0.40 and 1.31 for predicting no change", "least_change_taken_as_resolved": "0.65 eV"}, "hole barrier": {"bar": "missed, with an error in a change of substrate of 0.80 eV, against a bar of 0.40 and 1.71 for predicting no change", "least_change_taken_as_resolved": "0.8 eV"}}, "failed": {"a barrier's change between two metals on one substrate": "an error of 0.44 eV, against a bar of 0.40 and 0.38 for predicting no change", "work of separation": "an error in a change of 1.04 J/m², against a bar of 0.45 and 0.54 for predicting no change"}}, "known_limit": "Against measurements of liquid metals on crystals with a gap, this method's works of separation did worse than predicting no change. They are those of ideal, clean faces, and can be many times the measured ones, above all on diamond, SiC and nitrides. Our DFT code often warns that a k-mesh, which is shifted off Γ, lacks the crystal's symmetry. For 107 bulk crystals with that warning, the HSE06 gaps were within 0.1 eV of VASP's. Its effect on the slabs is untested.", "warnings": ["Nothing tests how far the two crystals would react in time, or whether this interface could be grown. Other faces, endings or oxygen contents can give very different values."], "substrate": {"formula": "Al2O3", "space_group": "C2/m", "lattice_lengths_A": [11.754, 2.903, 5.61], "face": "(100)", "cells_in_the_ending": 1, "outer_planes_before_relaxing": "AlO₂, Al at 0.9 Å, O₂ at 2.0 Å", "on_the_relaxed_bare_face": "each element's outermost atom lies at a depth of 0.0 Å for O and 0.3 Å for Al", "hse06_gap_eV": 6.64, "r2scan_rvv10_gap_without_spin_orbit_coupling_eV": 5.57, "spin_orbit_coupling_included": false, "bare_ionisation_energy_eV": 7.94, "bare_electron_affinity_eV": 1.3}, "film": {"formula": "Pt", "space_group": "Fm-3m", "lattice_lengths_A": [3.935, 3.935, 3.935], "face": "(100)", "cells_in_the_ending": 1, "outer_planes_before_relaxing": "Pt, Pt at 2.0 Å", "note": "The lattice lengths are the unstrained crystal's, and the bare levels the strained film's.", "bare_work_function_eV": 5.78}, "fit": "2 cells of Pt(100) on 1 of Al₂O₃(100), with [011] along [010], in 16.3 Å² and 52 atoms; the film is strained by +4.3% and +0.8% in the plane and −4.4% along its normal", "values": {"electron_barrier_eV": 3.07, "hole_barrier_eV": 3.57, "work_of_separation_J_per_m2": 0.84, "shortest_distance_across_A": 2.45, "interface_dipole_eV": 1.42}, "standard_errors": {}, "definitions": {"electron_barrier_eV": "The substrate's conduction edge less the Fermi level.", "hole_barrier_eV": "The Fermi level less the substrate's valence edge.", "work_of_separation_J_per_m2": "The energy to part the interface into two relaxed slabs, with the film still strained.", "shortest_distance_across_A": "The shortest distance between an atom of the substrate and one of the film.", "interface_dipole_eV": "How far joining raises the film's levels against the substrate's, from where a common vacuum level puts them."}, "search": ["the learned potential PET-MAD, with D3's dispersion, relaxed 32 placings, and has a work of separation of 0.87 J/m² for this one", "Al₂O₃ ends, before relaxing and in one cell of its face, in AlO₂, Al at 0.9 Å, O₂ at 2.0 Å"], "other_endings": [], "bonding": "shortest distance across 2.45 Å (Pt–O, the film's atom first); contacts within 1.17 times their covalent radii and 0.7 Å of both atoms' shortest: Pt–Al 6.1 per nm² at 2.80 Å", "structure": {"cell_A": [[2.903, 0.0, 0.0], [0.0, 5.61, 0.0], [0.0, 0.0, 46.08]], "symbols": "O O Al Al O O Al Al O O O O Al Al O O Al Al O O O O Al Al O O Al Al O O O O Al Al O O Al Al O O Pt Pt Pt Pt Pt Pt Pt Pt Pt Pt Pt Pt", "substrate_atoms": 40, "positions_from_the_learned_potential_A": [[1.45, 1.14, 6.72], [1.45, 4.31, 6.75], [0.0, 5.53, 6.98], [1.45, 2.72, 7.56], [0.0, 2.7, 8.58], [0.0, 5.56, 8.8], [1.45, 5.52, 9.77], [0.0, 2.8, 10.46], [1.45, 3.97, 10.55], [1.45, 1.45, 10.66], [0.0, 2.64, 12.41], [2.9, 0.11, 12.53], [1.45, 1.28, 12.58], [0.0, 4.16, 13.34], [1.45, 4.11, 14.33], [1.45, 1.41, 14.43], [0.0, 1.36, 15.42], [1.45, 4.23, 16.18], [0.0, 5.41, 16.23], [2.9, 2.88, 16.35], [1.45, 4.06, 18.11], [1.45, 1.53, 18.24], [0.0, 2.71, 18.28], [1.45, 5.59, 19.05], [0.0, 5.54, 20.03], [0.0, 2.83, 20.14], [1.45, 2.78, 21.12], [0.0, 0.05, 21.89], [1.45, 1.23, 21.93], [1.45, 4.31, 22.06], [0.0, 5.48, 23.82], [0.0, 2.96, 23.93], [1.45, 4.13, 23.97], [0.0, 1.41, 24.73], [1.45, 1.38, 25.72], [1.45, 4.23, 25.86], [0.0, 4.2, 26.83], [1.46, 1.4, 27.57], [0.01, 2.64, 27.67], [0.01, 0.15, 27.68], [1.09, 1.62, 39.36], [2.54, 3.02, 37.53], [1.08, 1.62, 35.65], [2.55, 3.01, 33.77], [1.05, 1.64, 31.89], [2.38, 3.18, 29.99], [1.09, 4.43, 39.36], [2.54, 0.22, 37.53], [1.08, 4.42, 35.65], [2.54, 0.2, 33.76], [1.07, 4.44, 31.89], [2.33, 0.37, 29.97]], "relaxed_positions_A": [[1.45, 1.14, 6.72], [1.45, 4.31, 6.75], [0.0, 5.53, 6.98], [1.45, 2.72, 7.56], [0.0, 2.7, 8.58], [0.0, 5.56, 8.8], [1.45, 5.52, 9.77], [0.0, 2.8, 10.46], [1.45, 3.97, 10.55], [1.45, 1.45, 10.66], [0.0, 2.64, 12.41], [2.9, 0.11, 12.53], [1.45, 1.28, 12.58], [0.0, 4.16, 13.34], [1.45, 4.11, 14.33], [1.45, 1.41, 14.43], [0.0, 1.36, 15.42], [1.45, 4.23, 16.18], [0.0, 5.41, 16.23], [2.9, 2.88, 16.35], [1.45, 4.06, 18.11], [1.45, 1.53, 18.24], [0.0, 2.71, 18.28], [1.45, 5.59, 19.05], [0.0, 5.54, 20.03], [0.0, 2.83, 20.14], [1.45, 2.78, 21.12], [0.0, 0.05, 21.89], [1.45, 1.23, 21.93], [1.45, 4.31, 22.06], [0.0, 5.48, 23.81], [0.01, 2.96, 23.93], [1.46, 4.13, 23.99], [0.01, 1.41, 24.74], [1.46, 1.38, 25.71], [1.46, 4.23, 25.86], [0.01, 4.2, 26.85], [1.47, 1.4, 27.57], [0.02, 2.64, 27.67], [0.02, 0.16, 27.68], [1.02, 1.65, 39.4], [2.47, 3.05, 37.57], [1.02, 1.65, 35.69], [2.48, 3.05, 33.83], [0.97, 1.67, 31.96], [2.35, 3.16, 30.08], [1.02, 4.45, 39.4], [2.47, 0.24, 37.57], [1.02, 4.45, 35.69], [2.47, 0.25, 33.82], [0.98, 4.49, 31.96], [2.28, 0.35, 30.04]], "largest_force_eV_per_A": 0.075}, "run_times": ["structure search with the learned potential PET-MAD and D3 (52 atoms): 189 s on 16 vCPUs (AMD EPYC).", "r²SCAN+rVV10 potentials and edges of a bulk crystal in our DFT code (10 atoms): 5 s on 16 vCPUs (Intel Xeon).", "HSE06 band edges of a bulk crystal in our DFT code (10 atoms): 27 s on 16 vCPUs (Intel Xeon).", "r²SCAN+rVV10 relaxation of a slab in our DFT code, 3 runs (12 to 52 atoms): 32 to 143 s each on 16 vCPUs (Intel Xeon).", "r²SCAN+rVV10 single point of a slab in our DFT code, 3 runs (12 to 52 atoms): 18 to 87 s each on 16 vCPUs (Intel Xeon)."]}